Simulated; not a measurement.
{"formula": "Cu2CrS4", "space_group": "I-42m", "property": "Raman spectrum", "method": {"name": "harmonic modes at Γ, from force constants by displacements in r²SCAN+rVV10, and Born charges and Raman tensors by perturbation theory in r²SCAN, with Placzek's formula for a powder's areas at 532 nm and 300 K, off resonance", "program": "The DFT code, with our own scripts for the modes, their symmetries and their areas", "known_error": "In our tests on 40 insulators, half of 110 measured Raman lines were met within 1.4%, and nine in ten within 7%; the line of largest area was the one that is measured strongest in 8 of 10 crystals (whose spectra we took from memory), and no efficiency was set against a measured one."}, "notes": ["Strongest means of largest area. Widths aren't calculated, and a narrow line may stand taller.", "Only a few kinds of bond are examined in naming a mode's motion, so it may also stretch others.", "Copper's filled 3d levels lie too high in r²SCAN, which often makes the gap far too narrow, so the electrons' response may be several times too large.", "Stability away from Γ wasn't calculated.", "The remaining notes are on the crystal's structure and ground state.", "r²SCAN+rVV10 puts Cu's and Ag's filled d levels too high, so such a compound's gap is typically 0.6 to 1.1 eV too narrow, and can close."], "caution": "Some of these results are doubtful; see the notes after them.", "structure": {"cell": {"a": 5.217, "c": 9.947}, "sites": [["Cu", "4c", 0, 0.5, 0], ["Cr", "2a", 0, 0, 0], ["S", "8i", 0.2299, 0.2299, 0.1286]], "relaxed_in": "r²SCAN+rVV10", "starting_structure": "a guess, made by putting other elements into another crystal's structure, and relaxing or resizing it with learned potentials"}, "values": {"lines_allowed_by_symmetry": 11, "strongest_line_cm-1": 427, "strongest_line_percent_of_area": 49, "strongest_line_efficiency_1e-9_per_cm_per_sr": 12000, "total_efficiency_1e-9_per_cm_per_sr": 24000, "lines": [{"frequency_cm-1": 103, "symmetry": "E", "area_percent_of_strongest": 1, "kinetic_energy_and_motion": "Cu 56%, S 40%"}, {"frequency_cm-1": 162, "symmetry": "B2", "area_percent_of_strongest": 30, "kinetic_energy_and_motion": "S 41%, Cr 37%, Cu 22%"}, {"frequency_cm-1": 213, "symmetry": "E", "area_percent_of_strongest": 2, "kinetic_energy_and_motion": "Cu 61%, S 38%"}, {"frequency_cm-1": 243, "symmetry": "B2", "area_percent_of_strongest": 2, "kinetic_energy_and_motion": "S 64%, Cu 35%; stretches Cu–S"}, {"frequency_cm-1": 246, "symmetry": "A1", "area_percent_of_strongest": 16, "kinetic_energy_and_motion": "S 100%"}, {"frequency_cm-1": 248, "symmetry": "E", "area_percent_of_strongest": 2, "kinetic_energy_and_motion": "S 54%, Cu 27%, Cr 18%; stretches Cu–S"}, {"frequency_cm-1": 319, "symmetry": "E", "area_percent_of_strongest": 26, "kinetic_energy_and_motion": "S 82%; stretches Cu–S"}, {"frequency_cm-1": 331, "symmetry": "B1", "area_percent_of_strongest": 20, "kinetic_energy_and_motion": "S 100%; stretches Cu–S"}, {"frequency_cm-1": 427, "symmetry": "A1", "area_percent_of_strongest": 100, "kinetic_energy_and_motion": "S 100%; stretches Cr–S"}, {"frequency_cm-1": 477, "symmetry": "E", "area_percent_of_strongest": 2, "kinetic_energy_and_motion": "Cr 53%, S 44%; stretches Cr–S"}, {"frequency_cm-1": 478, "symmetry": "B2", "area_percent_of_strongest": 1, "kinetic_energy_and_motion": "S 54%, Cr 44%; stretches Cr–S"}], "optical_modes_by_where_symmetry_allows_them": {"Raman": "2A1 + B1", "Raman and infrared": "3B2 + 5E", "neither Raman nor infrared": "2A2"}, "mean_electronic_permittivity": 8.98}, "ground_state": {"method": "r²SCAN+rVV10", "program": "dft", "energy_above_hull_meV_per_atom": 146, "magnetic_order": "none"}, "notes_on_the_results": {"notes": ["In the vibration at 427 cm⁻¹, with the largest move of an atom taken as 0.1 Å, the first-order changes of length include +0.10 Å for Cr–S (2.12 Å long) and +0.04 Å for Cu–S (2.25 Å long).", "With a least direct gap of only 0.73 eV in r²SCAN+rVV10, the Raman strengths are rough, and in our test a gap of 1.2 eV gave ZnO the wrong strongest line. They grow fast as a gap narrows, so any error in the gap shows in them, and a laser of 2.33 eV that is near the real gap, or above it, gives other strengths, by resonance.", "Polar modes are given at their transverse frequencies, with only the Raman area that is scattered within about 15 cm⁻¹ of those. Their longitudinal and oblique waves scatter at other frequencies, up to 487 cm⁻¹, and are left out of the lines, the total and the shares."]}, "run_times": {"this_property": ["r²SCAN+rVV10 finite-difference Γ-point phonons with their ground state (7 atoms, 288 k-points): 43 s on 16 vCPUs (Intel Xeon).", "r²SCAN DFPT permittivity and Born charges with their ground state (7 atoms, 288 k-points, further k-points of its own for the field's response): 15 s on 16 vCPUs (AMD EPYC).", "r²SCAN DFPT Raman tensors and χ⁽²⁾ with their ground state (7 atoms, 5×5×5 k-mesh, 7×7×7 k-mesh for the density and further k-points of its own for the field's response): 50 s on 16 vCPUs (AMD EPYC).", "Together these used 29 vCPU-minutes."]}}